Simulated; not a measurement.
{"formula": "Ca4Pd4As3", "space_group": "C2/c", "property": "orbital make-up of the electronic states", "method": {"name": "r²SCAN, with Löwdin's projections of the states", "program": "our DFT code", "known_error": "In our tests on 61 crystals, our DFT code and VASP agreed within 0.05 eV on a centre and 1 point on a share nine times in ten, but another choice of orbitals often changes a share by 10 to 60% of itself, and typically moves a centre by 0.1 eV, or by 0.3 for an early metal's d and 0.7 for a metal's p."}, "notes": ["Our DFT code projects the states on free atoms' orbitals, made orthogonal by Löwdin's method, and our own script averages over energy, so counts and shares are approximate.", "A shell's centre is the mean energy of the middle 80% of its filled states, over all its element's atoms, and its marks are the means around their 10% and 90% points. Its count includes its share of the bonds, so a formally empty shell has one too.", "Energies are from the Fermi level, and states are counted down to −12 eV, or −17 for As 4s and As 4p. A shell may have gaps between its marks, so its centre is a mean and needn't be a level. Weight in a distant band can pull a mark far out, and the centre too.", "Densities of states are of both spins, and are converged to about 5%, except beside narrow peaks and in dips. Those at the Fermi level are averaged over about 0.1 eV, so beside a steep edge they take in its tail.", "The rest of the states lies in shells that aren't named, such as most elements' outer s, or in no orbital, as between the atoms. Most metals' empty p shells aren't projected on, so their neighbours' counts and shares take in part of that weight.", "The empty d shell of Ca is projected on for the shares, and not for the counts.", "The d shell of Ca is wide enough to take in part of the neighbours' states, so its weight at the Fermi level can be too high."], "structure": {"cell": {"a": 21.322, "b": 5.515, "c": 8.024, "beta": 109.83}, "sites": [["Ca", "8f", 0.0688, 0.1332, 0.1696], ["Ca", "8f", 0.1706, 0.3714, 0.8942], ["Pd", "8f", 0.0614, 0.3814, 0.5085], ["Pd", "8f", 0.2263, 0.1405, 0.2956], ["As", "4e", 0, 0.6739, 0.25], ["As", "8f", 0.1661, 0.1297, 0.5427]], "relaxed_in": "r²SCAN", "starting_structure": "a guess, made by putting other elements into another crystal's structure, and relaxing or resizing it with learned potentials"}, "values": {"filled_shells": {"Pd 4d": {"electrons_per_atom": 9.5, "centre_eV": -3.13, "lower_mark_eV": -4.6, "upper_mark_eV": -1.7}, "As 4s": {"electrons_per_atom": 1.7, "centre_eV": -11.4, "lower_mark_eV": -11.8, "upper_mark_eV": -7.1}, "As 4p": {"electrons_per_atom": 4.3, "centre_eV": -3.28, "lower_mark_eV": -5.2, "upper_mark_eV": -0.7}}, "states_at_the_fermi_level_per_eV_per_atom": 0.3, "mean_states_per_eV_per_atom_in_ranges_from_the_fermi_level": {"−1.5 to 0 eV": 0.45, "−0.3 to 0 eV": 0.4, "0 to 0.3 eV": 0.19, "0 to 1.5 eV": 0.32}, "shares_at_the_fermi_level_percent": {"As 4p": 37, "Pd 4d": 31, "Ca 3d": 19, "As 4s": 2, "the rest": 12}, "states_at_the_fermi_level_per_eV_per_atom_of_its_element": {"Ca 3d": 0.15, "Pd 4d": 0.26, "As 4s": 0.023, "As 4p": 0.41}}, "ground_state": {"method": "r²SCAN", "program": "our DFT code", "energy_above_hull_meV_per_atom": 10, "magnetic_order": "none"}, "notes_on_the_results": {"notes": ["Within 1.5 eV of the Fermi level the density of states, per eV and atom and averaged over about 0.1 eV, is highest (0.92) at the upper end of that range. Within 1.5 eV of the Fermi level it is lowest (0.15) at +0.20 eV."]}, "run_times": {"this_property": ["Our DFT code, r²SCAN single point with density of states, 2 runs (22 atoms, 245 k-points, 1,521-point k-mesh for the density of states): 8.2 to 8.3 min each on 16 vCPUs (Intel Xeon).", "Of these, the runs added for the analysis of the shells (methods run: r²SCAN) used 2.2 vCPU-hours.", "Of these, the runs added for the analysis of the Fermi level (methods run: r²SCAN) used 2.2 vCPU-hours.", "A calculation may also rest on runs that weren't added for it."]}}